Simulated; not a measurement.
{"reaction": "ScBr3 + AlI3 → ScBr2I + AlBrI2", "what": "Exchange of ligands in the gas: Br on Sc changes places with I on the Al of AlI3.", "about": "One reaction of two uncharged molecules in the gas. The first is a precursor for atomic layer or chemical vapour deposition, a fragment of one or the product of its earlier exchanges, and the other a co-reactant, etchant, by-product or radical that it may meet. Such reactions run where doses overlap, and are only analogues of those on a surface. The reaction was listed by rule, so the same pair may react faster in another way, and its molecules may never have been made. Each is taken as a monomer, though some, such as BH3 and many of Al's, dimerise. Formulas show which atoms are joined, and no multiple bonds.", "method": {"program": "PySCF 2.15.1, in Gaussian basis sets with density fitting. Elements beyond Kr have scalar-relativistic core potentials, and lighter ones no relativity.", "search": "The learned potential OrbMol-v2 searched each molecule's shapes, conformers and spins. It sought the path from random guesses with the bonds half made, and by drawing the free molecules together, and followed each saddle down on both sides. Isomers of one complex are taken to interconvert freely.", "structures": "The lowest few forms of each molecule and the lowest path's saddles were relaxed in ωB97X-D3(BJ), in def2-TZVP with def2-SVP on C and H. So were that path's intermediates, and the reactants' complex and the deepest one where the potential binds them by over 34 kJ/mol, in one whole spin. That functional also gave the harmonic vibrations (by finite differences), the dipoles, the Mayer bond orders and the Hirshfeld charges, whose free atoms are spherical, spin-restricted Hartree–Fock ones.", "energies": "Single points on those structures in def2-TZVPD, with no counterpoise correction. ωB97M-V is the main method, and each molecule has the spin that is lowest in it. Open shells are unrestricted, and so is a singlet saddle, pair's complex or molecule with a partly filled d shell, where ωB97X-D3(BJ) finds that lower. Those states were tested for stability only in that functional, from which the others start. The d⁰ molecules of Cr, Ru and Os were tested too, unless a doubt says otherwise, but are taken as open shells only where all four functionals prefer that by 8 kJ/mol or more, since exact exchange favours it. Other singlet molecules are restricted and untested. r²SCAN has no exact exchange, and usually puts barriers too low. Spin–orbit coupling is left out, but for the levels of free O, OH and halogen atoms, which are from separate first-order PBE0 runs in our DFT code.", "CCSD(T)": "On restricted Hartree–Fock orbitals with a frozen core, in def2-TZVPP, plus MP2's change on going to def2-QZVPP. It isn't extrapolated to a complete basis. Transition metals' outer s and p shells, and the d shells of Ga to Br and In to I, are correlated in these valence bases with no counterpoise correction, which overbinds their saddles and complexes (by up to 26 kJ/mol, or 39%, in a few tests in MP2).", "thermal_terms": "Ideal gases at 1 bar, of rigid rotors with unscaled harmonic vibrations, each in one conformer. The entropy of modes under about 100 cm⁻¹ is damped by Grimme's formula. All the methods share these terms.", "rates": "Transition-state theory from the free reactants over each saddle, with Eckart's tunnelling. That is in series with their meeting, as hard spheres 5 Å across, and with the products' parting, by detailed balance with such a meeting (or for a single product, with its falling apart at kT/h). They're forward rates, in the limit of high pressure, with any complex in a steady state. An error of 10 kJ/mol changes one eightfold at 300 °C. The shared entropies' error can be tenfold too, and isn't in the spread."}, "known_errors": ["Against measurements on small molecules, ωB97M-V missed three of our five marks. Its reaction enthalpies are off by 7 kJ/mol on average (8%) in 27 cases with no transition metal, which passed, and by 20 (24%) in 14 with one, which missed. Its 16 rates of abstraction are off threefold on average, which passed. Its 12 other rates are off twentyfold, and their changes between like cases by 106%, which missed. The worst are its only two of transition metals: Ti(NMe2)4 with NH3 is ten million times too slow, for no known reason, and Fe(CO)4 with H2, which changes spin, 20,000 times too fast. Its 20 activation energies are off by 7 kJ/mol (42%), which missed. In that order CCSD(T), which lacks that Ti case, is off by 6%, 16%, elevenfold, eightfold and 21%. Four more cases have no calculated rate. Nearly all the rates are of silanes and germanes, and none is of Mo, W, Ru, Rh or Ir, nor of an exchange between centres, a silylation, an addition to an oxo or a transfer of O.", "In 47 random cases with a rate, most of them small, a separate search from other random starts gave one over ten times higher in 1 (2%), by 300,000 times, and over ten times lower in 2.", "DFT refines only the potential's lowest saddle for a stage, unless that fails. "], "molecules": {"ScBr3": {"spin": "singlet", "reacting_bonds": ["Sc–Br 2.41 Å, order 1.12"], "charges_e": ["Sc +0.59"], "dipole_D": 0.01, "symmetry_number": 6}, "AlI3": {"spin": "singlet", "reacting_bonds": ["Al–I 2.43 Å, order 1.29"], "charges_e": ["Al +0.35"], "dipole_D": 0.01, "symmetry_number": 6}, "ScBr2I": {"spin": "singlet", "reacting_bonds": ["Sc–I 2.61 Å, order 1.19"], "charges_e": ["Sc +0.55"], "dipole_D": 0.2, "symmetry_number": 2}, "AlBrI2": {"spin": "singlet", "reacting_bonds": ["Al–Br 2.23 Å, order 1.26"], "charges_e": ["Al +0.38"], "dipole_D": 0.42, "symmetry_number": 2}}, "reaction_enthalpy_at_298_K_kJ_mol": {"ωB97M-V": 2.8, "PW6B95-D3(BJ)": 3.2, "PBE0-D3(BJ)": 3.5, "r²SCAN-D4": 1.7, "CCSD(T)": 2.8, "range": "1.8 kJ/mol, of values near zero", "signs": "too near zero to tell"}, "of_which_zero_point_kJ_mol": 0.2, "reaction_entropy_at_298_K_J_mol_K": 18.2, "ωB97M-V_reaction_free_energy_at_1_bar_kJ_mol": {"100 °C": -4.0, "200 °C": -5.9, "300 °C": -7.8, "400 °C": -9.6}, "paths": [{"whole_spin": "singlet", "tries": 64, "path": "The lowest found. A lower one may exist.", "stages": [{"no_barrier": "On the potential the free reactants can fall together into an intermediate with both the old and the new bonds with no barrier. ωB97X-D3(BJ) single points at 27 places on that approach, from +1 to -196 kJ/mol over those molecules in their lowest spins, show none over 4 kJ/mol, though one between two of them wouldn't show, and that functional and basis tend to bind more than ωB97M-V does."}, {"no_barrier": "On the potential the free products can fall together into an intermediate with both the old and the new bonds with no barrier. ωB97X-D3(BJ) single points at 24 places on that approach, from +1 to -198 kJ/mol over those molecules in their lowest spins, show none over 4 kJ/mol, though one between two of them wouldn't show, and that functional and basis tend to bind more than ωB97M-V does."}], "lowest_complexes_found": [{"what": "an intermediate with both the old and the new bonds", "enthalpy_over_the_free_reactants_at_298_K_kJ_mol": {"ωB97M-V": -144.3, "PW6B95-D3(BJ)": -151.3, "PBE0-D3(BJ)": -150.9, "r²SCAN-D4": -139.7, "range": "11.6 kJ/mol, 8% of their mean size", "signs": "agree"}, "entropy_at_298_K_J_mol_K": -167.4, "parting": ["Sc–Br 2.58 Å, order 0.66", "Al–I 2.60 Å, order 0.69"], "forming": ["Sc–I 2.76 Å, order 0.74", "Al–Br 2.42 Å, order 0.68"], "charge_on_the_first_reactants_atoms_e": -0.04}, {"what": "the products' complex", "enthalpy_over_the_free_reactants_at_298_K_kJ_mol": {"ωB97M-V": -146.6, "PW6B95-D3(BJ)": -152.4, "PBE0-D3(BJ)": -151.9, "r²SCAN-D4": -143.3, "range": "9.1 kJ/mol, 6% of their mean size", "signs": "agree"}, "entropy_at_298_K_J_mol_K": -174.3, "parting": ["Sc–Br 2.58 Å, order 0.67", "Al–I 4.83 Å, order 0.00"], "forming": ["Sc–I 2.59 Å, order 1.23", "Al–Br 2.41 Å, order 0.68"], "other_bonds_between_the_two": ["Br–Al 2.41 Å, order 0.68"], "charge_on_the_first_reactants_atoms_e": 0.14}]}], "rates": {"no_saddle": "The methods enter only by the reaction's free energy, so their agreement says nothing of the rate's error.", "°C": [100, 200, 300, 400], "log10_rate_constant_cm3_per_molecule_and_s": {"ωB97M-V": [-9.9, -9.8, -9.8, -9.7], "PW6B95-D3(BJ)": [-9.9, -9.8, -9.8, -9.7], "PBE0-D3(BJ)": [-9.9, -9.8, -9.8, -9.7], "r²SCAN-D4": [-9.8, -9.8, -9.7, -9.7], "CCSD(T)": [-9.9, -9.8, -9.8, -9.7], "range": [0.1, 0.0, 0.1, 0.0]}, "ωB97M-V_log10_chance_per_collision": [-0.1, -0.1, -0.1, -0.1], "ωB97M-V_limited_at_300_°C_by": "the reactants' meeting, so this is only a ceiling, and the need to line up can make the real rate far lower"}, "doubts": ["Some of these results are doubtful; see the notes after them."], "notes_on_the_results": {"doubts": ["At 100 °C and 1 bar a complex's free energy in ωB97M-V is 77 kJ/mol under both the free reactants' and the products'. So once collisions have cooled it the pair can be held there, and the products may come far more slowly than this rate, which counts only free reactants."]}, "run_times": ["search over shapes, conformers and spins, with the learned potential OrbMol-v2, 4 runs (4 atoms): 11 to 17 s each on 4 vCPUs (AMD EPYC, Intel Xeon).", "ωB97X-D3(BJ) relaxations and vibrations, and single points in four functionals, in PySCF, 4 runs (4 atoms): 116 to 143 s each on 8 vCPUs (AMD EPYC).", "search for a reaction's path, with the learned potential OrbMol-v2 (8 atoms): 128 s on 16 vCPUs (AMD EPYC).", "ωB97X-D3(BJ) single points along a path, in PySCF, 2 runs (8 atoms): 853 to 1,277 s each on 16 vCPUs (AMD EPYC).", "ωB97X-D3(BJ) relaxation of a complex, its vibrations, and single points in four functionals, in PySCF, 2 runs (8 atoms): 1,532 to 2,063 s each on 16 vCPUs (AMD EPYC).", "CCSD(T) in a triple-zeta basis, and MP2 in that and a quadruple-zeta one, in PySCF, 4 runs (4 atoms): 284 to 622 s each on 8 vCPUs (AMD EPYC)."]}